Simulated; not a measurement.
{"series": "Pairs of Al on a site of Zr with a defect on a site of Zr in monoclinic ZrO2, at the charge -2", "what_changes": "the partner", "about": "These values are gathered from the members' own records, and the series may have further members that aren't given here. A pair of members is compared in the methods that have both. The methods disagree on it if two put it in opposite orders, each by more than any stated margin, and it's otherwise too close to tell if one is within that margin. Signs are counted likewise. A percentage is null where the mean size is within the margin. Agreement between methods doesn't show that they're right.", "quantities": [{"quantity": "the relaxation volume with the Fermi level tied to the valence band's edge, in Å³", "methods_and_checks": ["Plane-wave PAW DFT, from supercells' stresses, with each method on its own lattice. Against measurements, and as a share of their mean size, HSE06 missed the volumes of 12 dopants in Si, Ge, GaAs and diamond by 20% on average, the pressure shifts of 16 levels in Si, Ge, GaAs and InP by 19%, and the traceless dipoles of 6 defects in Si and diamond by 26%, with every clear sign right. Most of those levels' shifts are largely the band's own. No other host was checked, and so no oxide or nitride."], "members": [{"member": "Al on a site of Zr", "HSE06": -6.9, "DD-r²SCAN": -3.6, "r²SCAN": -3.8}, {"member": "Ga on a site of Zr", "HSE06": -5.1, "DD-r²SCAN": -2.0, "r²SCAN": -2.1}, {"member": "La on a site of Zr", "HSE06": 8.0, "DD-r²SCAN": 10.8, "r²SCAN": 10.7}], "agreement": {"margin": 0.7, "all methods": {"on_each_member's_sign": {"agree": 3, "disagree": 0}, "on_each_pair's_order": {"agree": 3, "disagree": 0}}, "DD-r²SCAN against HSE06": {"on_each_member's_sign": {"agree": 3, "disagree": 0}, "on_each_pair's_order": {"agree": 3, "disagree": 0}, "mean_difference": 3.07, "mean_absolute_difference_as_percent_of_the_mean_size": 46.0, "mean_absolute_difference_in_changes_between_members_as_percent_of_their_mean_size": 3.4}, "r²SCAN against HSE06": {"on_each_member's_sign": {"agree": 3, "disagree": 0}, "on_each_pair's_order": {"agree": 3, "disagree": 0}, "mean_difference": 2.93, "mean_absolute_difference_as_percent_of_the_mean_size": 44.0, "mean_absolute_difference_in_changes_between_members_as_percent_of_their_mean_size": 2.7}}}]}